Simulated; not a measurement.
{"formula": "FrNa2TaSe4", "space_group": "I-42m", "property": "effective masses", "method": {"name": "r²SCAN+rVV10 without spin–orbit coupling or phonons, as the bare bands' conductivity masses, averaged over each edge's carriers at 300 K", "program": "The DFT code and BoltzTraP2 26.3.1", "known_error": "In our tests against HSE06 with spin–orbit coupling, r²SCAN's mean masses were 8% off for the electrons of 12 semiconductors and 13% off for the holes of nine, which were mostly too light."}, "notes": ["A carrier's mass is the harmonic mean over directions.", "The distance to the next band is the least at one k-point, among the states within 0.1 eV of the edge.", "Spin–orbit coupling on its heavy atoms can change the masses markedly.", "Coordinates of k are in the reciprocal axes of the conventional cell.", "The remaining notes are on the crystal's structure and ground state.", "Nearly all the compounds of Fr from which the hull is built are copies of like elements' compounds, so a missing competing phase is likelier than usual.", "The gap in r²SCAN+rVV10 is typically 20 to 30% too narrow, by our tests."], "structure": {"cell": {"a": 7.566, "c": 9.255}, "sites": [["Fr", "2a", 0, 0, 0], ["Na", "4d", 0, 0.5, 0.25], ["Ta", "2b", 0, 0, 0.5], ["Se", "8i", 0.1834, 0.1834, 0.3506]], "relaxed_in": "r²SCAN+rVV10", "starting_structure": "a guess, made by putting other elements into another crystal's structure, with its cell estimated from like compounds, by learned potentials and a fit to DFT's volumes"}, "values": {"electron_mass_mₑ": 1.1, "electron_masses_by_direction_mₑ": {"in the ab plane": 1.3, "along c": 0.83}, "electron_density_of_states_mass_mₑ": 1.0, "effective_density_of_conduction_states_at_300_K_per_cm3": 2.7e+19, "conduction_bottom_at": "zone-boundary point k = (0, 0, 1)", "distance_to_the_next_conduction_band_eV": 0.17, "hole_mass_mₑ": 2.1, "hole_masses_by_direction_mₑ": {"in the ab plane": 1.9, "along c": 2.5}, "hole_density_of_states_mass_mₑ": 5.9, "effective_density_of_valence_states_at_300_K_per_cm3": 3.6e+20, "valence_top_at": "zone-boundary point k = (0, 0, 1)", "distance_to_the_next_valence_band_eV": 0.0}, "ground_state": {"method": "r²SCAN+rVV10", "program": "dft", "energy_above_hull_meV_per_atom": 30, "magnetic_order": "none"}, "run_times": {"this_property": ["r²SCAN+rVV10 single point with band energies, 3 runs (8 atoms, 45 k-points): from 19 s (bands at 1 k-point) to 30 s (bands at 48 k-points) on 4 vCPUs (AMD EPYC), summing to 74 s.", "r²SCAN+rVV10 single point with band energies, 4 runs (8 atoms, 45 k-points): from 20 s (bands at 154 k-points) to 36 s (bands at 320 k-points) on 16 vCPUs (AMD EPYC), summing to 2.0 min.", "BoltzTraP2, band interpolation and Boltzmann transport (8 atoms, 5 bands, 457 irreducible k-points): 10 s on 4 vCPUs (AMD EPYC).", "Together these used 38 vCPU-minutes."]}}